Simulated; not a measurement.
{"series": "Thermal ALD from CoCl2 and SiH2I2", "what_changes": "the film or its face", "about": "These values are gathered from the members' own records, and the series may have further members that aren't given here. A pair of members is compared in the methods that have both. The methods disagree on it if two put it in opposite orders, each by more than any stated margin, and it's otherwise too close to tell if one is within that margin. Signs are counted likewise. A percentage is null where the mean size is within the margin. Agreement between methods doesn't show that they're right.", "quantities": [{"quantity": "the lowest temperature at which the film grows, limited or not, in K", "methods_and_checks": ["Our own mean-field simulations of thermal ALD on one face of the film, every 25 °C from 50 to 650 °C, with rate constants from plane-wave DFT: rev-vdW-DF2's structures and vibrations, and each functional's single points. Doses are 10 Pa of the precursor for 2 s and 100 Pa of each co-reactant for 10 s. optB88-vdW is close kin to rev-vdW-DF2, and RPBE has no dispersion, which can give a molecule a false barrier to landing. The model has only the film's own surface and buries free carbon only where a quantity says so, so it can miss the decomposition that ends a real window. It assumes that by-products never return, so that an uphill cycle can run, that a dose of Si or B limits itself, and that just one layer of a compound film can react in a cycle, and mixes freely. It also assumes that H and a co-reactant's own species don't crowd the precursor's, though in DFT's layers they do. Many windows rest on that, so a note gives rev-vdW-DF2's value with shared crowding where it differs. Each cycle has its own list of steps, whose choice can change a carbon-bearing precursor's growth hundreds of times, and decide whether there is any. A full layer can jam, since a step's products need their whole size in it, which can give a false lack of growth. Growth can be very sensitive to those sizes: making one residue 7% smaller cut one cycle's a hundredfold, and giving fragments that differ only in H their own sizes, in place of one, moved some onsets by over 200 K, in several functionals alike. Growth counts as the film's where it's near its composition, the precursor doesn't go on depositing with its residues, and no one foreign solid stays favoured, with over one atom a nm² of its foreign elements on the face, through all the doses (in unlimited growth, the precursor's) of the last cycle, or of most of the last ones where they swing. One usually is after some dose, so a real film may be impure. Growth doesn't count as self-limited where a longer dose of the precursor, or of a co-reactant with Al or Zn, was found to raise the deposit steeply, to several layers. All four functionals put every checked deposition from a halide, a carbonyl or RuO4 too far uphill, by about half of its enthalpy's mean size, so a lack of growth, or etching, may be false even where they agree. This model missed our pass mark against published processes (70% of each outcome right, and temperatures within 50 K, better than guessing their median and 75% in order). So did an earlier version, whose cases guided its changes. It ran at its own doses, on flat faces, and is fitted to no case, but wasn't built blind to any. Growth counted, self-limited or not, at any temperature that the paper tried, unless one foreign solid stayed favoured. The figures are rev-vdW-DF2's. Its new cases are too few for a pass. Of 6 processes that grew the metal, it grew it in 3, but all of those are just old cases with one more dose. In 6 that grew an oxide or a nitride, it grew no metal, but nothing else either. For 7 precursors, its temperatures of decomposition were a mean 219 K from the published ones (42% of the absolute temperature; +162 K with its sign), or 120 K (23%; +40 K) if their carbon can become graphite, against 85 K for guessing their median. Many of the published ones are only upper bounds, and one is disputed. On the old cases, which are no test of the changes, it grew the metal in 19 of the 24 that did (RPBE in 4, and rev-vdW-DF2 in 2 if every adsorbate crowds every other), and wrongly in 3 of the 11 that didn't. It was off by 78 K (16%; +58 K) in 18 lowest reported temperatures of growth, against 47 K for guessing, and by 267 K (50%; +255 K) in 8 of decomposition, or 126 K (24%; +37 K) with graphite, against 86 K. Temperatures outside 50 to 650 °C count as those ends, and without graphite 9 of the 15 precursors didn't decompose below 650 °C. Most of the processes that grew the metal burn the ligands of Ru, Rh or Ir, and none confirms the model's growth from a chloride, or of a silicide or an aluminide. The model also missed our pass mark on published processes for Co, Cu, Ni, Pt, W and four nitrides, with no silicide or aluminide among them. They were listed beforehand, but the model was then changed after runs on closely related cycles, and a few weren't calculated. In rev-vdW-DF2 it grew the metal in 13 of 15 that did (7 if every adsorbate crowds every other, and 4 in RPBE), though two of those were only a Cu precursor's own decomposition. The count stayed at 13 until more of nitrogen's steps were added, which made it 14, but that came after these results had been seen, so the gain is no test. It grew the metal in just 2 of 12 more that had been set aside as poorer tests. It grew a conducting nitride in 2 of 10 that did, and only from 450 °C. Of 28 that gave an oxide, another nitride or nothing, it wrongly grew the conductor in 11 (4 with that crowding), and nothing in 14. With O₂ or O₃ as the only co-reactant, all 12 processes of Co, Cu, Ni and W really gave oxides, but it gave the metal in 7. It was off by a mean 122 K (23% of the absolute temperature; +89 K with its sign) in 11 lowest reported temperatures of growth, most of all on the nitrides, against 79 K for guessing their median. In 11 temperatures of decomposition, many only bounds and none on Cu or Ni, it was off by 264 K (51%; +264 K), or 135 K (26%; +84 K) with graphite, against 66 K. Those figures count as 650 °C the 2 that didn't grow below that, and the 7 that didn't decompose (1 with graphite)."], "members": [{"member": "CoSi(100)", "note": "None up to 923 K in rev-vdW-DF2, r²SCAN+rVV10, optB88-vdW and RPBE. For this halide the functionals may err downhill. rev-vdW-DF2's enthalpy of 1/2 [CoCl2]2(g) → Co(s) + Cl2(g) at 25 °C is 0.99 eV, 40% under ωB97M-V's 1.66 (which uses the metal's measured sublimation), and optB88-vdW's is near it. So their growth, above all by the precursor alone, may be false or begin too cold. Any metal from the precursor by itself grows at this compound face's rates, though it would soon cover the face, so such growth may be false. The model doesn't let it, so any growth there may be false. At 150 °C in rev-vdW-DF2; 100 °C in optB88-vdW the cycles don't settle, but swing, and their mean is given. Such swings need the model's uniform layer, and may not be real. Whether the film grows up to 400 °C in rev-vdW-DF2 is reversed if a metal atom can join or leave the film with one halogen, as at a kink."}, {"member": "CoSi₂(110)", "note": "None up to 923 K in RPBE. Perhaps lower in r²SCAN+rVV10. With shared crowding, none. For this halide the functionals may err downhill. rev-vdW-DF2's enthalpy of 1/2 [CoCl2]2(g) → Co(s) + Cl2(g) at 25 °C is 0.99 eV, 40% under ωB97M-V's 1.66 (which uses the metal's measured sublimation), and optB88-vdW's is near it. So their growth, above all by the precursor alone, may be false or begin too cold. Any metal from the precursor by itself grows at this compound face's rates, though it would soon cover the face, so such growth may be false. The model doesn't let it, so any growth there may be false. Growth counts as self-limited at 425 to 475 °C in optB88-vdW, though it's unlimited at a lower temperature. Only thresholds tell the two apart, so it may still rise in step with the dose. At 350 to 375 °C in r²SCAN+rVV10 the cycles don't settle, but swing, and their mean is given. Such swings need the model's uniform layer, and may not be real.", "rev-vdW-DF2": 898.0, "r²SCAN+rVV10": 323.0, "optB88-vdW": 773.0}, {"member": "CoSi₂(111)", "note": "None up to 923 K in rev-vdW-DF2 and RPBE. For this halide the functionals may err downhill. rev-vdW-DF2's enthalpy of 1/2 [CoCl2]2(g) → Co(s) + Cl2(g) at 25 °C is 0.99 eV, 40% under ωB97M-V's 1.66 (which uses the metal's measured sublimation), and optB88-vdW's is near it. So their growth, above all by the precursor alone, may be false or begin too cold. Any metal from the precursor by itself grows at this compound face's rates, though it would soon cover the face, so such growth may be false. The model doesn't let it, so any growth there may be false. Growth counts as self-limited at 500 °C in optB88-vdW, though it's unlimited at a lower temperature. Only thresholds tell the two apart, so it may still rise in step with the dose. Near or below the simulated amounts of Cl*, DFT's layers rebuild the face or react, so their saturation is unsure, and a real face may go on reacting.", "r²SCAN+rVV10": 898.0, "optB88-vdW": 773.0}], "agreement": {"margin": 25.0, "all methods": {"on_each_member's_sign": {"agree": 2, "disagree": 0}, "on_each_pair's_order": {"agree": 0, "disagree": 0, "too_close_to_tell": 1}}, "optB88-vdW against r²SCAN+rVV10": {"on_each_member's_sign": {"agree": 2, "disagree": 0}, "on_each_pair's_order": {"agree": 0, "disagree": 0, "too_close_to_tell": 1}, "mean_difference": 162.0, "mean_absolute_difference_as_percent_of_the_mean_size": 47.1, "mean_absolute_difference_in_changes_between_members_as_percent_of_their_mean_size": 100.0}}}, {"quantity": "the lowest temperature at which the precursor by itself goes on depositing its metal, or a carbide, nitride, oxide or phosphide of it, in K", "methods_and_checks": ["Our own mean-field simulations of thermal ALD on one face of the film, every 25 °C from 50 to 650 °C, with rate constants from plane-wave DFT: rev-vdW-DF2's structures and vibrations, and each functional's single points. Doses are 10 Pa of the precursor for 2 s and 100 Pa of each co-reactant for 10 s. optB88-vdW is close kin to rev-vdW-DF2, and RPBE has no dispersion, which can give a molecule a false barrier to landing. The model has only the film's own surface and buries free carbon only where a quantity says so, so it can miss the decomposition that ends a real window. It assumes that by-products never return, so that an uphill cycle can run, that a dose of Si or B limits itself, and that just one layer of a compound film can react in a cycle, and mixes freely. It also assumes that H and a co-reactant's own species don't crowd the precursor's, though in DFT's layers they do. Many windows rest on that, so a note gives rev-vdW-DF2's value with shared crowding where it differs. Each cycle has its own list of steps, whose choice can change a carbon-bearing precursor's growth hundreds of times, and decide whether there is any. A full layer can jam, since a step's products need their whole size in it, which can give a false lack of growth. Growth can be very sensitive to those sizes: making one residue 7% smaller cut one cycle's a hundredfold, and giving fragments that differ only in H their own sizes, in place of one, moved some onsets by over 200 K, in several functionals alike. Growth counts as the film's where it's near its composition, the precursor doesn't go on depositing with its residues, and no one foreign solid stays favoured, with over one atom a nm² of its foreign elements on the face, through all the doses (in unlimited growth, the precursor's) of the last cycle, or of most of the last ones where they swing. One usually is after some dose, so a real film may be impure. Growth doesn't count as self-limited where a longer dose of the precursor, or of a co-reactant with Al or Zn, was found to raise the deposit steeply, to several layers. All four functionals put every checked deposition from a halide, a carbonyl or RuO4 too far uphill, by about half of its enthalpy's mean size, so a lack of growth, or etching, may be false even where they agree. This model missed our pass mark against published processes (70% of each outcome right, and temperatures within 50 K, better than guessing their median and 75% in order). So did an earlier version, whose cases guided its changes. It ran at its own doses, on flat faces, and is fitted to no case, but wasn't built blind to any. Growth counted, self-limited or not, at any temperature that the paper tried, unless one foreign solid stayed favoured. The figures are rev-vdW-DF2's. Its new cases are too few for a pass. Of 6 processes that grew the metal, it grew it in 3, but all of those are just old cases with one more dose. In 6 that grew an oxide or a nitride, it grew no metal, but nothing else either. For 7 precursors, its temperatures of decomposition were a mean 219 K from the published ones (42% of the absolute temperature; +162 K with its sign), or 120 K (23%; +40 K) if their carbon can become graphite, against 85 K for guessing their median. Many of the published ones are only upper bounds, and one is disputed. On the old cases, which are no test of the changes, it grew the metal in 19 of the 24 that did (RPBE in 4, and rev-vdW-DF2 in 2 if every adsorbate crowds every other), and wrongly in 3 of the 11 that didn't. It was off by 78 K (16%; +58 K) in 18 lowest reported temperatures of growth, against 47 K for guessing, and by 267 K (50%; +255 K) in 8 of decomposition, or 126 K (24%; +37 K) with graphite, against 86 K. Temperatures outside 50 to 650 °C count as those ends, and without graphite 9 of the 15 precursors didn't decompose below 650 °C. Most of the processes that grew the metal burn the ligands of Ru, Rh or Ir, and none confirms the model's growth from a chloride, or of a silicide or an aluminide. The model also missed our pass mark on published processes for Co, Cu, Ni, Pt, W and four nitrides, with no silicide or aluminide among them. They were listed beforehand, but the model was then changed after runs on closely related cycles, and a few weren't calculated. In rev-vdW-DF2 it grew the metal in 13 of 15 that did (7 if every adsorbate crowds every other, and 4 in RPBE), though two of those were only a Cu precursor's own decomposition. The count stayed at 13 until more of nitrogen's steps were added, which made it 14, but that came after these results had been seen, so the gain is no test. It grew the metal in just 2 of 12 more that had been set aside as poorer tests. It grew a conducting nitride in 2 of 10 that did, and only from 450 °C. Of 28 that gave an oxide, another nitride or nothing, it wrongly grew the conductor in 11 (4 with that crowding), and nothing in 14. With O₂ or O₃ as the only co-reactant, all 12 processes of Co, Cu, Ni and W really gave oxides, but it gave the metal in 7. It was off by a mean 122 K (23% of the absolute temperature; +89 K with its sign) in 11 lowest reported temperatures of growth, most of all on the nitrides, against 79 K for guessing their median. In 11 temperatures of decomposition, many only bounds and none on Cu or Ni, it was off by 264 K (51%; +264 K), or 135 K (26%; +84 K) with graphite, against 66 K. Those figures count as 650 °C the 2 that didn't grow below that, and the 7 that didn't decompose (1 with graphite)."], "members": [{"member": "CoSi(100)", "note": "None up to 923 K in r²SCAN+rVV10 and RPBE. For this halide the functionals may err downhill. rev-vdW-DF2's enthalpy of 1/2 [CoCl2]2(g) → Co(s) + Cl2(g) at 25 °C is 0.99 eV, 40% under ωB97M-V's 1.66 (which uses the metal's measured sublimation), and optB88-vdW's is near it. So their growth, above all by the precursor alone, may be false or begin too cold. Any metal from the precursor by itself grows at this compound face's rates, though it would soon cover the face, so such growth may be false. The model doesn't let it, so any growth there may be false.", "rev-vdW-DF2": 623.0, "optB88-vdW": 648.0}, {"member": "CoSi₂(110)", "note": "None up to 923 K in r²SCAN+rVV10 and RPBE. For this halide the functionals may err downhill. rev-vdW-DF2's enthalpy of 1/2 [CoCl2]2(g) → Co(s) + Cl2(g) at 25 °C is 0.99 eV, 40% under ωB97M-V's 1.66 (which uses the metal's measured sublimation), and optB88-vdW's is near it. So their growth, above all by the precursor alone, may be false or begin too cold. Any metal from the precursor by itself grows at this compound face's rates, though it would soon cover the face, so such growth may be false. The model doesn't let it, so any growth there may be false.", "rev-vdW-DF2": 523.0, "optB88-vdW": 598.0}, {"member": "CoSi₂(111)", "note": "None up to 923 K in r²SCAN+rVV10 and RPBE. For this halide the functionals may err downhill. rev-vdW-DF2's enthalpy of 1/2 [CoCl2]2(g) → Co(s) + Cl2(g) at 25 °C is 0.99 eV, 40% under ωB97M-V's 1.66 (which uses the metal's measured sublimation), and optB88-vdW's is near it. So their growth, above all by the precursor alone, may be false or begin too cold. Any metal from the precursor by itself grows at this compound face's rates, though it would soon cover the face, so such growth may be false. The model doesn't let it, so any growth there may be false. Near or below the simulated amounts of Cl*, DFT's layers rebuild the face or react, so their saturation is unsure, and a real face may go on reacting.", "rev-vdW-DF2": 523.0, "optB88-vdW": 598.0}], "agreement": {"margin": 25.0, "optB88-vdW against rev-vdW-DF2": {"on_each_member's_sign": {"agree": 3, "disagree": 0}, "on_each_pair's_order": {"agree": 2, "disagree": 0, "too_close_to_tell": 1}, "mean_difference": 58.3, "mean_absolute_difference_as_percent_of_the_mean_size": 10.5, "mean_absolute_difference_in_changes_between_members_as_percent_of_their_mean_size": 50.0}}}, {"quantity": "the width of the film's window of self-limited growth up to 400 °C, in K (25 for each temperature in it)", "methods_and_checks": ["Our own mean-field simulations of thermal ALD on one face of the film, every 25 °C from 50 to 650 °C, with rate constants from plane-wave DFT: rev-vdW-DF2's structures and vibrations, and each functional's single points. Doses are 10 Pa of the precursor for 2 s and 100 Pa of each co-reactant for 10 s. optB88-vdW is close kin to rev-vdW-DF2, and RPBE has no dispersion, which can give a molecule a false barrier to landing. The model has only the film's own surface and buries free carbon only where a quantity says so, so it can miss the decomposition that ends a real window. It assumes that by-products never return, so that an uphill cycle can run, that a dose of Si or B limits itself, and that just one layer of a compound film can react in a cycle, and mixes freely. It also assumes that H and a co-reactant's own species don't crowd the precursor's, though in DFT's layers they do. Many windows rest on that, so a note gives rev-vdW-DF2's value with shared crowding where it differs. Each cycle has its own list of steps, whose choice can change a carbon-bearing precursor's growth hundreds of times, and decide whether there is any. A full layer can jam, since a step's products need their whole size in it, which can give a false lack of growth. Growth can be very sensitive to those sizes: making one residue 7% smaller cut one cycle's a hundredfold, and giving fragments that differ only in H their own sizes, in place of one, moved some onsets by over 200 K, in several functionals alike. Growth counts as the film's where it's near its composition, the precursor doesn't go on depositing with its residues, and no one foreign solid stays favoured, with over one atom a nm² of its foreign elements on the face, through all the doses (in unlimited growth, the precursor's) of the last cycle, or of most of the last ones where they swing. One usually is after some dose, so a real film may be impure. Growth doesn't count as self-limited where a longer dose of the precursor, or of a co-reactant with Al or Zn, was found to raise the deposit steeply, to several layers. All four functionals put every checked deposition from a halide, a carbonyl or RuO4 too far uphill, by about half of its enthalpy's mean size, so a lack of growth, or etching, may be false even where they agree. This model missed our pass mark against published processes (70% of each outcome right, and temperatures within 50 K, better than guessing their median and 75% in order). So did an earlier version, whose cases guided its changes. It ran at its own doses, on flat faces, and is fitted to no case, but wasn't built blind to any. Growth counted, self-limited or not, at any temperature that the paper tried, unless one foreign solid stayed favoured. The figures are rev-vdW-DF2's. Its new cases are too few for a pass. Of 6 processes that grew the metal, it grew it in 3, but all of those are just old cases with one more dose. In 6 that grew an oxide or a nitride, it grew no metal, but nothing else either. For 7 precursors, its temperatures of decomposition were a mean 219 K from the published ones (42% of the absolute temperature; +162 K with its sign), or 120 K (23%; +40 K) if their carbon can become graphite, against 85 K for guessing their median. Many of the published ones are only upper bounds, and one is disputed. On the old cases, which are no test of the changes, it grew the metal in 19 of the 24 that did (RPBE in 4, and rev-vdW-DF2 in 2 if every adsorbate crowds every other), and wrongly in 3 of the 11 that didn't. It was off by 78 K (16%; +58 K) in 18 lowest reported temperatures of growth, against 47 K for guessing, and by 267 K (50%; +255 K) in 8 of decomposition, or 126 K (24%; +37 K) with graphite, against 86 K. Temperatures outside 50 to 650 °C count as those ends, and without graphite 9 of the 15 precursors didn't decompose below 650 °C. Most of the processes that grew the metal burn the ligands of Ru, Rh or Ir, and none confirms the model's growth from a chloride, or of a silicide or an aluminide. The model also missed our pass mark on published processes for Co, Cu, Ni, Pt, W and four nitrides, with no silicide or aluminide among them. They were listed beforehand, but the model was then changed after runs on closely related cycles, and a few weren't calculated. In rev-vdW-DF2 it grew the metal in 13 of 15 that did (7 if every adsorbate crowds every other, and 4 in RPBE), though two of those were only a Cu precursor's own decomposition. The count stayed at 13 until more of nitrogen's steps were added, which made it 14, but that came after these results had been seen, so the gain is no test. It grew the metal in just 2 of 12 more that had been set aside as poorer tests. It grew a conducting nitride in 2 of 10 that did, and only from 450 °C. Of 28 that gave an oxide, another nitride or nothing, it wrongly grew the conductor in 11 (4 with that crowding), and nothing in 14. With O₂ or O₃ as the only co-reactant, all 12 processes of Co, Cu, Ni and W really gave oxides, but it gave the metal in 7. It was off by a mean 122 K (23% of the absolute temperature; +89 K with its sign) in 11 lowest reported temperatures of growth, most of all on the nitrides, against 79 K for guessing their median. In 11 temperatures of decomposition, many only bounds and none on Cu or Ni, it was off by 264 K (51%; +264 K), or 135 K (26%; +84 K) with graphite, against 66 K. Those figures count as 650 °C the 2 that didn't grow below that, and the 7 that didn't decompose (1 with graphite)."], "members": [{"member": "CoSi(100)", "note": "For this halide the functionals may err downhill. rev-vdW-DF2's enthalpy of 1/2 [CoCl2]2(g) → Co(s) + Cl2(g) at 25 °C is 0.99 eV, 40% under ωB97M-V's 1.66 (which uses the metal's measured sublimation), and optB88-vdW's is near it. So their growth, above all by the precursor alone, may be false or begin too cold. Any metal from the precursor by itself grows at this compound face's rates, though it would soon cover the face, so such growth may be false. The model doesn't let it, so any growth there may be false. At 150 °C in rev-vdW-DF2; 100 °C in optB88-vdW the cycles don't settle, but swing, and their mean is given. Such swings need the model's uniform layer, and may not be real. Whether the film grows up to 400 °C in rev-vdW-DF2 is reversed if a metal atom can join or leave the film with one halogen, as at a kink.", "rev-vdW-DF2": 0.0, "r²SCAN+rVV10": 0.0, "optB88-vdW": 0.0, "RPBE": 0.0}, {"member": "CoSi₂(110)", "note": "For this halide the functionals may err downhill. rev-vdW-DF2's enthalpy of 1/2 [CoCl2]2(g) → Co(s) + Cl2(g) at 25 °C is 0.99 eV, 40% under ωB97M-V's 1.66 (which uses the metal's measured sublimation), and optB88-vdW's is near it. So their growth, above all by the precursor alone, may be false or begin too cold. Any metal from the precursor by itself grows at this compound face's rates, though it would soon cover the face, so such growth may be false. The model doesn't let it, so any growth there may be false. Growth counts as self-limited at 425 to 475 °C in optB88-vdW, though it's unlimited at a lower temperature. Only thresholds tell the two apart, so it may still rise in step with the dose. At 350 to 375 °C in r²SCAN+rVV10 the cycles don't settle, but swing, and their mean is given. Such swings need the model's uniform layer, and may not be real.", "rev-vdW-DF2": 0.0, "optB88-vdW": 0.0, "RPBE": 0.0}, {"member": "CoSi₂(111)", "note": "For this halide the functionals may err downhill. rev-vdW-DF2's enthalpy of 1/2 [CoCl2]2(g) → Co(s) + Cl2(g) at 25 °C is 0.99 eV, 40% under ωB97M-V's 1.66 (which uses the metal's measured sublimation), and optB88-vdW's is near it. So their growth, above all by the precursor alone, may be false or begin too cold. Any metal from the precursor by itself grows at this compound face's rates, though it would soon cover the face, so such growth may be false. The model doesn't let it, so any growth there may be false. Growth counts as self-limited at 500 °C in optB88-vdW, though it's unlimited at a lower temperature. Only thresholds tell the two apart, so it may still rise in step with the dose. Near or below the simulated amounts of Cl*, DFT's layers rebuild the face or react, so their saturation is unsure, and a real face may go on reacting.", "rev-vdW-DF2": 0.0, "r²SCAN+rVV10": 0.0, "optB88-vdW": 0.0, "RPBE": 0.0}]}]}